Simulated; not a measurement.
{"reaction": "Rh(CH2CHCH2)3 + HBr → Rh(CH2CHCH2)2Br + CH3CHCH2", "what": "Protolysis in the gas: the Br of HBr takes the place of CH2CHCH2 on Rh, and that leaves with its H.", "abbreviations": {"CH2CHCH2": "allyl"}, "about": "One reaction of two uncharged molecules in the gas. The first is a precursor for atomic layer or chemical vapour deposition, a fragment of one or the product of its earlier exchanges, and the other a co-reactant, etchant, by-product or radical that it may meet. Such reactions run where doses overlap, and are only analogues of those on a surface. The reaction was listed by rule, so the same pair may react faster in another way, and its molecules may never have been made. Each is taken as a monomer, though some, such as BH3 and many of Al's, dimerise. Formulas show which atoms are joined, and no multiple bonds.", "method": {"program": "PySCF 2.15.1, in Gaussian basis sets with density fitting. Elements beyond Kr have scalar-relativistic core potentials, and lighter ones no relativity.", "search": "The learned potential OrbMol-v2 searched each molecule's shapes, conformers and spins. It sought the path from random guesses with the bonds half made, and by drawing the free molecules together, and followed each saddle down on both sides. Isomers of one complex are taken to interconvert freely.", "structures": "The lowest few forms of each molecule and the lowest path's saddles were relaxed in ωB97X-D3(BJ), in def2-TZVP with def2-SVP on C and H. So were that path's intermediates, and the reactants' complex and the deepest one where the potential binds them by over 34 kJ/mol, in one whole spin. That functional also gave the harmonic vibrations (by finite differences), the dipoles, the Mayer bond orders and the Hirshfeld charges, whose free atoms are spherical, spin-restricted Hartree–Fock ones.", "energies": "Single points on those structures in def2-TZVPD, with no counterpoise correction. ωB97M-V is the main method, and each molecule has the spin that is lowest in it. Open shells are unrestricted, and so is a singlet saddle, pair's complex or molecule with a partly filled d shell, where ωB97X-D3(BJ) finds that lower. Those states were tested for stability only in that functional, from which the others start. The d⁰ molecules of Cr, Ru and Os were tested too, unless a doubt says otherwise, but are taken as open shells only where all four functionals prefer that by 8 kJ/mol or more, since exact exchange favours it. Other singlet molecules are restricted and untested. r²SCAN has no exact exchange, and usually puts barriers too low. Spin–orbit coupling is left out, but for the levels of free O, OH and halogen atoms, which are from separate first-order PBE0 runs in our DFT code.", "thermal_terms": "Ideal gases at 1 bar, of rigid rotors with unscaled harmonic vibrations, each in one conformer. The entropy of modes under about 100 cm⁻¹ is damped by Grimme's formula. All the methods share these terms.", "rates": "Transition-state theory from the free reactants over each saddle, with Eckart's tunnelling. That is in series with their meeting, as hard spheres 5 Å across, and with the products' parting, by detailed balance with such a meeting (or for a single product, with its falling apart at kT/h). They're forward rates, in the limit of high pressure, with any complex in a steady state. An error of 10 kJ/mol changes one eightfold at 300 °C. The shared entropies' error can be tenfold too, and isn't in the spread."}, "known_errors": ["Against measurements on small molecules, ωB97M-V missed three of our five marks. Its reaction enthalpies are off by 7 kJ/mol on average (8%) in 27 cases with no transition metal, which passed, and by 20 (24%) in 14 with one, which missed. Its 16 rates of abstraction are off threefold on average, which passed. Its 12 other rates are off twentyfold, and their changes between like cases by 106%, which missed. The worst are its only two of transition metals: Ti(NMe2)4 with NH3 is ten million times too slow, for no known reason, and Fe(CO)4 with H2, which changes spin, 20,000 times too fast. Its 20 activation energies are off by 7 kJ/mol (42%), which missed. In that order CCSD(T), which lacks that Ti case, is off by 6%, 16%, elevenfold, eightfold and 21%. Four more cases have no calculated rate. Nearly all the rates are of silanes and germanes, and none is of Mo, W, Ru, Rh or Ir, nor of an exchange between centres, a silylation, an addition to an oxo or a transfer of O.", "In 47 random cases with a rate, most of them small, a separate search from other random starts gave one over ten times higher in 1 (2%), by 300,000 times, and over ten times lower in 2.", "DFT refines only the potential's lowest saddle for a stage, unless that fails. "], "molecules": {"Rh(CH2CHCH2)3": {"spin": "singlet", "reacting_bonds": ["Rh–C 2.13 Å, order 0.49; summed over that group's 3 donor atoms, 1.77"], "charges_e": ["Rh +0.39"], "dipole_D": 0.42, "symmetry_number": 1}, "HBr": {"spin": "singlet", "reacting_bonds": ["H–Br 1.42 Å, order 0.99"], "dipole_D": 0.95, "symmetry_number": 1}, "Rh(CH2CHCH2)2Br": {"search": "This form is from a further search, which started from a like molecule's form. It's 3 kJ/mol under the first search's in ωB97M-V, from which the path was sought.", "spin": "singlet", "reacting_bonds": ["Rh–Br 2.49 Å, order 0.79"], "charges_e": ["Rh +0.33"], "dipole_D": 6.05, "symmetry_number": 1}, "CH3CHCH2": {"spin": "singlet", "reacting_bonds": ["H–C 1.10 Å, order 0.96"], "dipole_D": 0.39, "symmetry_number": 1}}, "reaction_enthalpy_at_298_K_kJ_mol": {"ωB97M-V": -66.4, "PW6B95-D3(BJ)": -72.2, "PBE0-D3(BJ)": -65.6, "r²SCAN-D4": -61.1, "range": "11.1 kJ/mol, 17% of their mean size", "signs": "agree"}, "of_which_zero_point_kJ_mol": 8.3, "reaction_entropy_at_298_K_J_mol_K": 62.7, "ωB97M-V_reaction_free_energy_at_1_bar_kJ_mol": {"100 °C": -89.5, "200 °C": -94.9, "300 °C": -100.1, "400 °C": -105.0}, "paths": [{"whole_spin": "singlet", "tries": 256, "path": "The lowest found. A lower one may exist.", "stages": [{"saddle_between": "the reactants' complex and the products' complex, by descents on the potential, whose saddle is like this one", "imaginary_mode_cm-1": "1117i", "enthalpy_over_the_free_reactants_at_298_K_kJ_mol": {"ωB97M-V": 28.2, "PW6B95-D3(BJ)": 20.5, "PBE0-D3(BJ)": 8.3, "r²SCAN-D4": 3.1, "range": "25.1 kJ/mol, 167% of their mean size", "signs": "agree"}, "of_which_zero_point_kJ_mol": 2.6, "entropy_at_298_K_J_mol_K": -151.9, "parting": ["Rh–C 2.13 Å, order 0.51; summed over that group's 3 donor atoms, 1.52", "H–Br 1.76 Å, order 0.52"], "forming": ["Rh–Br 3.81 Å, order 0.07", "H–C 1.47 Å, order 0.33"], "charge_on_the_first_reactants_atoms_e": 0.33, "structure_Å": "Rh 0.00 0.00 0.00; C 0.46 0.98 1.96; H 1.05 0.24 2.50; H 0.87 1.99 1.91; C -0.91 0.78 1.76; H -1.55 1.65 1.54; C -1.50 -0.54 1.70; H -2.60 -0.55 1.68; H -1.09 -1.28 2.40; C 0.30 -1.47 -1.55; H -0.49 -2.20 -1.37; H 0.40 -1.12 -2.59; C 1.45 -1.45 -0.73; H 2.38 -1.00 -1.08; C 1.27 -1.69 0.65; H 2.11 -1.51 1.33; H 0.52 -2.41 0.97; C -1.40 1.00 -1.36; H -2.41 1.20 -0.99; H -1.35 0.42 -2.28; C -0.36 1.86 -0.98; H -0.56 2.68 -0.28; C 0.99 1.46 -1.20; H 1.26 0.98 -2.15; H 1.79 2.06 -0.75; Br -2.28 -3.05 0.14; H -1.56 -1.50 0.58"}], "lowest_complexes_found": [{"what": "the products' complex", "enthalpy_over_the_free_reactants_at_298_K_kJ_mol": {"ωB97M-V": -124.6, "PW6B95-D3(BJ)": -124.7, "PBE0-D3(BJ)": -123.1, "r²SCAN-D4": -120.1, "range": "4.6 kJ/mol, 4% of their mean size", "signs": "agree"}, "entropy_at_298_K_J_mol_K": -145.2, "parting": ["Rh–C 2.27 Å, order 0.50; summed over that group's 3 donor atoms, 0.89", "H–Br 2.77 Å, order 0.00"], "forming": ["Rh–Br 2.53 Å, order 0.74", "H–C 1.10 Å, order 0.96"], "charge_on_the_first_reactants_atoms_e": 0.32}]}], "rates": {"°C": [100, 200, 300, 400], "log10_rate_constant_cm3_per_molecule_and_s": {"ωB97M-V": [-18.0, -17.1, -16.5, -16.1], "PW6B95-D3(BJ)": [-16.9, -16.3, -15.8, -15.5], "PBE0-D3(BJ)": [-15.2, -15.0, -14.8, -14.6], "r²SCAN-D4": [-14.6, -14.4, -14.3, -14.2], "range": [3.4, 2.7, 2.2, 1.9]}, "ωB97M-V_log10_chance_per_collision": [-8.4, -7.6, -7.1, -6.7], "ωB97M-V_limited_at_300_°C_by": "a saddle", "ωB97M-V_tunnelling_factor_at_the_highest_saddle": [2.3, 1.7, 1.4, 1.3]}, "run_times": ["search over shapes, conformers and spins, with the learned potential OrbMol-v2 (25 atoms): 241 s on 16 vCPUs (AMD EPYC).", "ωB97X-D3(BJ) relaxations and vibrations, and single points in four functionals, in PySCF, 2 runs (18 to 25 atoms): 2,402 to 2,626 s each on 8 vCPUs (AMD EPYC).", "search over shapes, conformers and spins, with the learned potential OrbMol-v2, 3 runs (2 to 18 atoms): 14 to 104 s each on 4 vCPUs (AMD EPYC).", "ωB97X-D3(BJ) relaxations and vibrations, and single points in four functionals, in PySCF, 2 runs (2 to 9 atoms): 10 to 117 s each on 4 vCPUs (AMD EPYC).", "search for a reaction's path, with the learned potential OrbMol-v2, 2 runs (27 atoms): 1,426 to 1,949 s each on 16 vCPUs (AMD EPYC, Intel Xeon).", "ωB97X-D3(BJ) saddle search and vibrations, and single points in four functionals, in PySCF (27 atoms): 2,187 s on 16 vCPUs (AMD EPYC).", "ωB97X-D3(BJ) relaxation of a complex, its vibrations, and single points in four functionals, in PySCF (27 atoms): 2,352 s on 16 vCPUs (AMD EPYC).", "ωB97X-D3(BJ) relaxations and vibrations, and single points in four functionals, in PySCF (18 atoms): 960 s on 16 vCPUs (AMD EPYC)."]}